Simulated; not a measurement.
{"property": "energy of slip along a plane", "host": "CdSe", "host_structure": "zinc-blende", "slip": "slip by 1/2[1 -1 0] on (1 1 0)", "series": ["The slip by 1/2[1 -1 0] on (1 1 0) in zinc-blende crystals", "Slip in zinc-blende CdSe"], "definition": "It's the generalised stacking-fault energy: the excess over the perfect crystal, for each unit of area, as the crystal above a plane slips on that below. Its highest value is the unstable fault energy, and isn't a dislocation's Peierls barrier. On the straight path the atoms and the cell relax only along the normal. Its second half mirrors its first. On the free path they also relax sideways, at right angles to the vector. No atom relaxes along the vector, and the plane keeps its smallest cell, so a lower route may exist.", "method": "r²SCAN, with plane waves and PAW, in a leaning periodic cell of 20 atoms with no vacuum, and one slip plane in its 22 Å. The learned potential PET-MAD mapped 165 shifts, up to 1.5 Å to either side of the straight path. Its lowest route gave the free path's starts. The plane waves faded out smoothly about a cutoff of 450 eV, with Gaussian smearing of 0.05 eV, and energies are taken to zero width. It was relaxed on 6×5×1 k-points, and its energy is on 11×8×1 (generalised). The DFT code's search for lower electronic states ran on each final structure, and included magnetic ones. HSE06, PBEsol and LDA repeated the highest points as single points on r²SCAN's structures, at 300, 300 and 300 eV. The structures were scaled by 0.992 for PBEsol and 0.980 for LDA, which brings the pure host to that functional's own volume. HSE06 took the coarser mesh, and its energies add r²SCAN's change from that to the finer one. There is no spin–orbit coupling, and no vibration or temperature. Neighbours are listed out to 3.24 Å, or to 1.22 times the nearest one's distance if that is more.", "known_errors": "The energy of slip hasn't been checked against measurements. Cells half as long again moved six curves' tops by 0.3% on average. A search on a wider grid, with about four times the points, found no lower unbroken path for any of 20 curves drawn at random.", "geometry_r2SCAN": {"vector_in_the_printed_cells_ang": [4.337, 0.0, 0.0], "its_length_ang": 4.337, "gap_between_the_atomic_planes_ang": 2.168}, "straight_path": {"highest_energy_mJ_per_m2": {"r2SCAN": 608, "HSE06": 654, "PBEsol": 589, "LDA": 620}, "agreement": "The methods agree on the sign. They span 65, or 11% of their mean size.", "its_share_of_the_vector": 0.5, "steepest_slope_r2SCAN_GPa": 4.83, "curve_r2SCAN": {"share_of_the_vector": [0.062, 0.125, 0.188, 0.25, 0.312, 0.375, 0.438, 0.5], "energy_mJ_per_m2": [12.5, 50.4, 115, 206, 323, 452, 561, 608], "restoring_stress_GPa": [0.93, 1.88, 2.87, 3.87, 4.68, 4.68, 3.0, 0.0], "expansion_along_the_normal_ang": [-0.01, -0.05, -0.11, -0.18, -0.25, -0.3, -0.29, -0.27], "gap_on_the_mesh_eV": [1.61, 1.6, 1.57, 1.54, 1.45, 1.3, 1.18, 1.15], "shortest_distance_across_the_plane_ang": ["Cd–Se 2.66", "Se–Cd 2.67", "Se–Cd 2.70", "Cd–Se 2.74", "Cd–Se 2.81", "Se–Cd 2.92", "Se–Cd 3.10", "Cd–Se 3.29"]}, "at_the_highest_point_r2SCAN": {"on_the_coarser_mesh_mJ_per_m2": 604, "nearest_inequivalent_atoms": [{"element": "Cd", "height_ang": -1.1, "neighbours_ang": "1 Se at 2.605, 2 Se at 2.659", "bader_charge_e": 0.84}, {"element": "Se", "height_ang": -0.97, "neighbours_ang": "1 Cd at 2.639, 2 Cd at 2.659", "bader_charge_e": -0.84}, {"element": "Se", "height_ang": 0.84, "neighbours_ang": "1 Cd at 2.639, 2 Cd at 2.659", "bader_charge_e": -0.84}, {"element": "Cd", "height_ang": 0.97, "neighbours_ang": "1 Se at 2.605, 2 Se at 2.659", "bader_charge_e": 0.84}, {"element": "Cd", "height_ang": 2.99, "neighbours_ang": "1 Se at 2.639, 2 Se at 2.657, 1 Se at 2.689", "bader_charge_e": 0.81}, {"element": "Se", "height_ang": 3.08, "neighbours_ang": "1 Cd at 2.605, 2 Cd at 2.657, 1 Cd at 2.662", "bader_charge_e": -0.81}], "cell_ang": [[4.337, 0.0, 0.0], [0.0, 6.133, 0.0], [-2.168, 0.0, 21.414]], "atoms_ang": ["Cd 2.168 3.067 1.201", "Se 0.000 4.600 1.233", "Cd 0.000 0.000 3.412", "Se 2.168 1.533 3.373", "Cd 2.168 3.067 5.523", "Se 0.000 4.600 5.578", "Cd 0.000 0.000 7.786", "Se 2.168 1.533 7.699", "Cd 2.168 3.067 9.805", "Se 0.000 4.600 9.935", "Cd 2.168 0.000 11.879", "Se 0.000 1.533 11.749", "Cd 0.000 3.067 13.898", "Se 2.168 4.600 13.985", "Cd 2.168 0.000 16.161", "Se 0.000 1.533 16.107", "Cd 0.000 3.067 18.272", "Se 2.168 4.600 18.311", "Cd 2.168 0.000 20.483", "Se 0.000 1.533 20.451"]}}, "free_path": {"highest_energy_mJ_per_m2": {"r2SCAN": 590, "HSE06": 620, "PBEsol": 573, "LDA": 614}, "agreement": "The methods agree on the sign. They span 47, or 8% of their mean size.", "its_share_of_the_vector": 0.5, "curve_r2SCAN": {"share_of_the_vector": [0.062, 0.125, 0.188, 0.25, 0.312, 0.375, 0.438, 0.5, 0.562, 0.625, 0.688, 0.75, 0.812, 0.875, 0.938], "energy_mJ_per_m2": [12.5, 50.1, 113, 201, 313, 436, 545, 590, 545, 436, 313, 201, 113, 50.1, 12.5], "restoring_stress_GPa": [0.93, 1.86, 2.8, 3.72, 4.44, 4.56, 3.11, 0.0, -3.11, -4.56, -4.44, -3.72, -2.8, -1.86, -0.93], "expansion_along_the_normal_ang": [-0.01, -0.04, -0.08, -0.14, -0.22, -0.28, -0.3, -0.15, -0.3, -0.28, -0.22, -0.14, -0.08, -0.04, -0.01], "move_to_the_side_ang": [0.0, 0.0, 0.0, 0.0, 0.0, 0.0, 0.0, 0.0, 0.0, 0.0, 0.0, 0.0, 0.0, 0.0, 0.0], "gap_on_the_mesh_eV": [1.61, 1.6, 1.57, 1.54, 1.45, 1.3, 1.16, 1.28, 1.16, 1.3, 1.45, 1.54, 1.57, 1.6, 1.61], "shortest_distance_across_the_plane_ang": ["Cd–Se 2.66", "Cd–Se 2.67", "Cd–Se 2.69", "Cd–Se 2.72", "Se–Cd 2.77", "Se–Cd 2.86", "Se–Cd 3.03", "Se–Cd 3.44", "Se–Cd 3.03", "Se–Cd 2.86", "Se–Cd 2.77", "Cd–Se 2.72", "Cd–Se 2.69", "Cd–Se 2.67", "Cd–Se 2.66"]}, "at_the_highest_point_r2SCAN": {"on_the_coarser_mesh_mJ_per_m2": 586, "nearest_inequivalent_atoms": [{"element": "Cd", "height_ang": -1.39, "neighbours_ang": "1 Se at 2.610, 2 Se at 2.644", "bader_charge_e": 0.82}, {"element": "Se", "height_ang": -1.07, "neighbours_ang": "1 Cd at 2.614, 2 Cd at 2.644", "bader_charge_e": -0.81}, {"element": "Se", "height_ang": 0.76, "neighbours_ang": "1 Cd at 2.615, 2 Cd at 2.644", "bader_charge_e": -0.81}, {"element": "Cd", "height_ang": 1.07, "neighbours_ang": "1 Se at 2.609, 2 Se at 2.644", "bader_charge_e": 0.82}, {"element": "Cd", "height_ang": 2.96, "neighbours_ang": "1 Se at 2.615, 2 Se at 2.659, 1 Se at 2.675", "bader_charge_e": 0.8}, {"element": "Se", "height_ang": 3.05, "neighbours_ang": "1 Cd at 2.609, 2 Cd at 2.659, 1 Cd at 2.671", "bader_charge_e": -0.81}], "cell_ang": [[4.337, 0.0, 0.0], [0.0, 6.133, 0.0], [-2.168, -0.001, 21.537]], "atoms_ang": ["Cd 2.168 3.046 1.149", "Se 0.000 4.580 1.167", "Cd 0.000 -0.025 3.343", "Se 2.168 1.510 3.319", "Cd 2.168 3.055 5.473", "Se 0.000 4.587 5.514", "Cd 0.000 -0.047 7.729", "Se 2.168 1.488 7.635", "Cd 2.168 3.193 9.612", "Se 0.000 4.672 9.928", "Cd 2.168 0.124 12.074", "Se 0.000 1.604 11.758", "Cd 0.000 3.019 13.957", "Se 2.168 4.554 14.051", "Cd 2.168 -0.012 16.214", "Se 0.000 1.519 16.172", "Cd 0.000 3.041 18.343", "Se 2.168 4.576 18.367", "Cd 2.168 -0.021 20.538", "Se 0.000 1.512 20.520"]}}, "perfect_crystal_r2SCAN": {"space_group": "F-43m (216)", "unstrained_cell_to_which_the_indices_refer": {"a_ang": 6.133, "b_ang": 6.133, "c_ang": 6.133, "alpha": 90.0, "beta": 90.0, "gamma": 90.0}, "bulk_modulus_at_fixed_shape_and_sites_GPa": 52, "unstrained_gap_eV": 1.05, "atoms": [{"element": "Cd", "neighbours_ang": "4 Se at 2.656", "bader_charge_e": 0.82}, {"element": "Se", "neighbours_ang": "4 Cd at 2.656", "bader_charge_e": -0.82}]}, "run_times": ["r²SCAN relaxation of the perfect crystal, in the DFT code (2 atoms): 11 s on 8 vCPUs (AMD EPYC).", "a search of paths of slip on the learned potential PET-MAD (12 atoms): 33 s on 16 vCPUs (AMD EPYC).", "r²SCAN single points of the perfect crystal, in the DFT code (20 atoms): 103 s on 8 vCPUs (Intel Xeon).", "r²SCAN relaxations and single points along a slip, in the DFT code, 3 runs (20 atoms): 299 to 2,474 s each on 16 vCPUs (AMD EPYC 9755, Intel Xeon).", "HSE06 single points on r²SCAN's structures, in the DFT code (20 atoms): 491 s on 16 vCPUs (Intel Xeon).", "PBEsol search for the perfect crystal's volume, in the DFT code (2 atoms): 5 s on 8 vCPUs (AMD EPYC).", "PBEsol single points on r²SCAN's structures, in the DFT code (20 atoms): 66 s on 16 vCPUs (AMD EPYC).", "LDA search for the perfect crystal's volume, in the DFT code (2 atoms): 4 s on 8 vCPUs (AMD EPYC).", "LDA single points on r²SCAN's structures, in the DFT code (20 atoms): 119 s on 16 vCPUs (Intel Xeon)."]}